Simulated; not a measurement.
{"material": "F-43m InSb(110) on Pnma Mg₂SiO₄(010)", "family": "junctions of semiconductors and insulators", "design": {"substrate": "Mg2SiO4", "film": "InSb", "fit": 1}, "method": "One abrupt interface between two stoichiometric slabs in vacuum, at 0 K, with the film strained to the substrate. Indices are on the axes of each space group's standard setting. Each crystal was relaxed beforehand in r²SCAN+rVV10 in VASP. The learned potential PET-MAD ranked its faces and endings, and with D3 chose the arrangement, and but for magnetic metals and some other magnets set the film's thinning and inner displacements and each slab's far face, which DFT holds as they are. r²SCAN+rVV10 in our DFT code (PAW, 480 eV, dipole correction) relaxed up to 6 Å on each side of the interface, and the same atoms of each slab alone, for up to three pairs of endings. The values are those of the pair with the highest work of separation less the cost of its two cuts, which is the potential's less what the bare slabs gain in DFT. Band edges are those of the unstrained bulk crystals in HSE06, plus any spin–orbit shift from r²SCAN in VASP, lined up by the atoms' potentials in each slab's middle, and followed to the interface along any field there.", "check_against_measurements": {"summary": "The valence offsets were compared with published measurements on 103 pairs, whatever face was measured, and the conduction offsets on 40, many of them derived from measured gaps. They were 0.91 and 0.93 eV off (root mean square). Half of the valence offsets were within 0.38 eV, but 19 missed by over 1 eV, and the worst by 3.9 eV. Sorted afterwards, those with a face that is said to be made neutral by a partly filled plane, or with a warning of a field, did no better than predicting no change, and those with a gap of over 6 eV were about 1.2 eV off. The work and the dipole are unchecked. About a fifth of the library was added after this comparison: most of its magnets, ordered alloys and semimetals, every crystal of over 24 atoms, and those with Pr, Nd or a noble gas.", "properties": {"valence offset": {"bar": "missed, with a mean error in a change of 0.92 eV, against a bar of 0.35 and 1.76 for predicting no change", "least_change_taken_as_resolved": "0.95 eV"}, "conduction offset": {"bar": "missed, with a mean error in a change of 0.70 eV, against a bar of 0.35 and 1.42 for predicting no change", "least_change_taken_as_resolved": "0.95 eV"}}}, "known_limit": "Our DFT code often warns that a k-mesh, which is shifted off Γ, lacks the crystal's symmetry. For 107 bulk crystals with that warning, the HSE06 gaps were within 0.1 eV of VASP's. Its effect on the slabs is untested.", "warnings": ["Only those faces of Mg₂SiO₄ that have small cells were tried, so it may have one of lower energy.", "Nothing tests how far the two crystals would react in time, or whether this interface could be grown. Other faces, endings or oxygen contents can give very different values."], "caution": "Some of these results are doubtful; see the notes after them.", "substrate": {"formula": "Mg2SiO4", "space_group": "Pnma", "lattice_lengths_A": [10.116, 5.941, 4.739], "face": "(010)", "cells_in_the_ending": 1, "outer_planes_before_relaxing": "MgO₂, Mg₂Si₂O₄ at 1.5 Å, Mg₂O₂ at 2.9 Å (the cut goes through a plane of Mg₂O₄, and leaves it partly filled, with MgO₂)", "on_the_relaxed_bare_face": "each element's outermost atom lies at a depth of 0.0 Å for O, 0.2 Å for Mg and 1.3 Å for Si", "hse06_gap_eV": 6.78, "r2scan_rvv10_gap_without_spin_orbit_coupling_eV": 5.67, "spin_orbit_coupling_included": false, "bare_ionisation_energy_eV": 7.76, "bare_electron_affinity_eV": 0.98}, "film": {"formula": "InSb", "space_group": "F-43m", "lattice_lengths_A": [6.528, 6.528, 6.528], "face": "(110)", "cells_in_the_ending": 1, "outer_planes_before_relaxing": "InSb, InSb at 2.3 Å", "on_the_relaxed_bare_face": "each element's outermost atom lies at a depth of 0.0 Å for Sb and 0.8 Å for In", "note": "The lattice lengths are the unstrained crystal's, and the bare levels the strained film's.", "hse06_gap_eV": 0.09, "r2scan_rvv10_gap_without_spin_orbit_coupling_eV": 0.09, "spin_orbit_coupling_included": true, "bare_ionisation_energy_eV": 4.68, "bare_electron_affinity_eV": 4.6}, "fit": "3 cells of InSb(110) on 2 of Mg₂SiO₄(010), with [1-10] along [001], in 95.9 Å² and 256 atoms; the film is strained by +3.3% and +2.7% in the plane and −2.1% along its normal", "values": {"valence_offset_eV": 3.48, "conduction_offset_eV": -3.21, "work_of_separation_J_per_m2": 0.82, "shortest_distance_across_A": 2.12, "interface_dipole_eV": 0.41, "alignment": "straddling (type I), with the lower conduction edge in InSb and the higher valence edge in InSb"}, "standard_errors": {}, "definitions": {"valence_offset_eV": "The film's valence edge less the substrate's.", "conduction_offset_eV": "The film's conduction edge less the substrate's.", "work_of_separation_J_per_m2": "The energy to part the interface into two relaxed slabs, with the film still strained.", "shortest_distance_across_A": "The shortest distance between an atom of the substrate and one of the film.", "interface_dipole_eV": "How far joining raises the film's levels against the substrate's, from where a common vacuum level puts them."}, "search": ["the learned potential PET-MAD, with D3's dispersion, relaxed 32 placings, and has a work of separation of 0.76 J/m² for this one", "Mg₂SiO₄ ends, before relaxing and in one cell of its face, in MgO₂, Mg₂Si₂O₄ at 1.5 Å, Mg₂O₂ at 2.9 Å (the cut goes through a plane of Mg₂O₄, and leaves it partly filled, with MgO₂)", "InSb ends, before relaxing and in one cell of its face, in InSb, InSb at 2.3 Å"], "other_endings": [], "bonding": "shortest distance across 2.12 Å (In–O, the film's atom first); contacts within 1.17 times their covalent radii and 0.7 Å of both atoms' shortest: In–O 3.1 per nm² at 2.12–2.27 Å, Sb–Mg 2.1 per nm² at 2.70–2.92 Å", "structure": {"cell_A": [[4.739, 0.0, 0.0], [0.0, 20.231, 0.0], [0.0, 0.0, 56.0]], "symbols": "Mg O O Mg Mg Si Si O O O O O O Mg Mg O O Mg Mg Si Si O O O O O O Mg Mg O O Mg Mg Si Si O O O O O O Mg Mg O O Mg Mg Si Si O O O O O O Mg Mg O O Mg Mg Si Si O O O O O O Mg Mg O O Mg Mg Si Si O O O O O O Mg Mg O O Mg Mg Si Si O O O O O O Mg Mg O O Mg Mg Si Si O O O O O O Mg Mg O O Mg Mg Si Si O O O O O O Mg Mg O O Mg Mg Si Si O O O O O O Mg Mg O O Mg Mg Si Si O O O O O O Mg Mg O O Mg Mg Si Si O O O O O O Mg Mg O O Mg Mg Si Si O O O O O O Mg Mg O O Mg Mg Si Si O O O O O O Mg In Sb In Sb In Sb In Sb In Sb In Sb In Sb In Sb In Sb In Sb In Sb In Sb In Sb In Sb In Sb In Sb In Sb In Sb In Sb In Sb In Sb In Sb In Sb In Sb In Sb In Sb In Sb In Sb In Sb In Sb", "substrate_atoms": 196, "positions_from_the_learned_potential_A": [[2.09, 5.65, 6.73], [1.82, 7.7, 6.89], [1.06, 3.77, 6.59], [0.11, 7.46, 8.31], [2.24, 2.26, 7.98], [2.21, 9.01, 7.85], [0.25, 4.17, 7.91], [0.85, 5.67, 8.22], [1.59, 0.41, 7.69], [3.81, 9.07, 7.98], [3.36, 4.26, 7.85], [0.95, 3.33, 9.16], [1.42, 8.57, 9.28], [0.12, 0.09, 9.23], [2.31, 5.0, 9.51], [3.62, 6.71, 9.69], [3.43, 1.7, 9.6], [0.03, 2.77, 10.93], [2.36, 7.91, 10.92], [2.75, 0.95, 10.89], [4.37, 5.99, 10.95], [3.67, 4.49, 10.93], [3.48, 9.59, 10.91], [1.13, 0.96, 10.88], [1.24, 5.96, 10.96], [3.43, 1.65, 12.23], [3.68, 6.71, 12.23], [2.37, 5.06, 12.42], [0.0, 0.0, 12.42], [1.31, 8.46, 12.6], [1.06, 3.4, 12.6], [4.7, 7.32, 13.9], [2.41, 2.26, 13.9], [2.02, 9.16, 13.9], [0.35, 4.11, 13.9], [1.05, 5.61, 13.9], [1.32, 0.55, 13.9], [3.64, 9.19, 13.9], [3.47, 4.13, 13.9], [1.06, 3.4, 15.2], [1.31, 8.46, 15.2], [0.0, 0.0, 15.39], [2.37, 5.06, 15.39], [3.68, 6.71, 15.57], [3.43, 1.65, 15.57], [0.04, 2.8, 16.87], [2.33, 7.85, 16.87], [2.72, 0.95, 16.87], [4.39, 6.01, 16.87], [3.69, 4.51, 16.87], [3.42, 9.57, 16.87], [1.1, 0.93, 16.87], [1.27, 5.98, 16.87], [3.43, 1.65, 18.17], [3.68, 6.71, 18.17], [2.37, 5.06, 18.36], [0.0, 0.0, 18.36], [1.31, 8.46, 18.54], [1.06, 3.4, 18.54], [4.7, 7.32, 19.84], [2.41, 2.26, 19.84], [2.02, 9.16, 19.84], [0.35, 4.11, 19.84], [1.05, 5.61, 19.84], [1.32, 0.55, 19.84], [3.64, 9.19, 19.84], [3.47, 4.13, 19.84], [1.06, 3.4, 21.14], [1.31, 8.46, 21.14], [0.0, 0.0, 21.33], [2.37, 5.06, 21.33], [3.68, 6.71, 21.51], [3.43, 1.65, 21.51], [0.01, 2.78, 22.75], [2.32, 7.89, 22.87], [2.71, 0.93, 22.79], [4.37, 5.99, 22.8], [3.66, 4.5, 22.79], [3.45, 9.59, 22.85], [1.1, 0.94, 22.79], [1.25, 6.0, 22.81], [3.45, 1.68, 24.05], [3.66, 6.66, 24.11], [2.31, 5.08, 24.29], [4.72, 0.05, 24.38], [1.32, 8.47, 24.53], [0.99, 3.47, 24.36], [0.06, 7.35, 25.64], [2.24, 2.27, 25.49], [2.07, 9.09, 25.9], [0.26, 4.02, 25.73], [0.95, 5.52, 25.86], [1.43, 0.57, 25.68], [3.66, 9.0, 25.79], [3.38, 4.01, 25.73], [1.01, 3.17, 26.89], [1.43, 8.09, 27.06], [2.23, 4.62, 27.28], [2.09, 15.77, 6.73], [1.82, 17.82, 6.89], [1.06, 13.88, 6.59], [0.11, 17.57, 8.31], [2.24, 12.38, 7.98], [2.21, 19.12, 7.85], [0.25, 14.29, 7.91], [0.85, 15.78, 8.22], [1.59, 10.53, 7.69], [3.81, 19.18, 7.98], [3.36, 14.38, 7.85], [0.95, 13.45, 9.16], [1.42, 18.69, 9.28], [0.12, 10.2, 9.23], [2.31, 15.12, 9.51], [3.62, 16.82, 9.69], [3.43, 11.82, 9.6], [0.03, 12.88, 10.93], [2.36, 18.03, 10.92], [2.75, 11.06, 10.89], [4.37, 16.11, 10.95], [3.67, 14.6, 10.93], [3.48, 19.71, 10.91], [1.13, 11.08, 10.88], [1.24, 16.07, 10.96], [3.43, 11.77, 12.23], [3.68, 16.83, 12.23], [2.37, 15.17, 12.42], [0.0, 10.12, 12.42], [1.31, 18.58, 12.6], [1.06, 13.52, 12.6], [4.7, 17.44, 13.9], [2.41, 12.38, 13.9], [2.02, 19.28, 13.9], [0.35, 14.22, 13.9], [1.05, 15.72, 13.9], [1.32, 10.66, 13.9], [3.64, 19.3, 13.9], [3.47, 14.25, 13.9], [1.06, 13.52, 15.2], [1.31, 18.58, 15.2], [0.0, 10.12, 15.39], [2.37, 15.17, 15.39], [3.68, 16.83, 15.57], [3.43, 11.77, 15.57], [0.04, 12.91, 16.87], [2.33, 17.97, 16.87], [2.72, 11.07, 16.87], [4.39, 16.12, 16.87], [3.69, 14.62, 16.87], [3.42, 19.68, 16.87], [1.1, 11.04, 16.87], [1.27, 16.1, 16.87], [3.43, 11.77, 18.17], [3.68, 16.83, 18.17], [2.37, 15.17, 18.36], [0.0, 10.12, 18.36], [1.31, 18.58, 18.54], [1.06, 13.52, 18.54], [4.7, 17.44, 19.84], [2.41, 12.38, 19.84], [2.02, 19.28, 19.84], [0.35, 14.22, 19.84], [1.05, 15.72, 19.84], [1.32, 10.66, 19.84], [3.64, 19.3, 19.84], [3.47, 14.25, 19.84], [1.06, 13.52, 21.14], [1.31, 18.58, 21.14], [0.0, 10.12, 21.33], [2.37, 15.17, 21.33], [3.68, 16.83, 21.51], [3.43, 11.77, 21.51], [0.06, 12.9, 22.84], [2.33, 18.0, 22.82], [2.74, 11.07, 22.84], [4.39, 16.11, 22.81], [3.68, 14.61, 22.83], [3.43, 19.69, 22.79], [1.12, 11.07, 22.86], [1.26, 16.08, 22.82], [3.46, 11.82, 24.12], [3.68, 16.79, 24.11], [2.37, 15.21, 24.33], [0.01, 10.11, 24.5], [1.29, 18.61, 24.4], [1.05, 13.57, 24.6], [0.02, 17.59, 25.63], [2.35, 12.34, 25.73], [2.04, 19.31, 25.73], [0.36, 14.3, 25.9], [1.04, 15.81, 25.88], [1.47, 10.61, 25.87], [3.62, 19.22, 25.68], [3.49, 14.31, 25.94], [1.16, 13.66, 27.18], [1.33, 18.48, 26.93], [2.37, 15.32, 27.35], [3.55, 9.3, 48.61], [1.18, 7.96, 49.41], [1.2, 13.18, 47.0], [3.56, 11.55, 46.93], [3.56, 9.77, 44.69], [1.19, 8.13, 44.69], [1.19, 13.14, 42.43], [3.56, 11.5, 42.43], [3.56, 9.77, 40.17], [1.19, 8.13, 40.17], [1.19, 13.14, 37.91], [3.56, 11.5, 37.91], [3.56, 9.77, 35.65], [1.19, 8.13, 35.65], [1.19, 13.14, 33.39], [3.56, 11.5, 33.39], [3.51, 9.95, 31.08], [1.15, 8.44, 31.38], [1.05, 12.61, 29.22], [3.45, 11.24, 28.6], [3.55, 2.56, 48.61], [1.18, 1.22, 49.41], [1.2, 6.43, 47.0], [3.56, 4.81, 46.93], [3.56, 3.02, 44.69], [1.19, 1.38, 44.69], [1.19, 6.39, 42.43], [3.56, 4.75, 42.43], [3.56, 3.02, 40.17], [1.19, 1.38, 40.17], [1.19, 6.39, 37.91], [3.56, 4.75, 37.91], [3.56, 3.02, 35.65], [1.19, 1.38, 35.65], [1.19, 6.39, 33.39], [3.56, 4.75, 33.39], [3.58, 3.07, 31.0], [1.18, 1.23, 30.86], [1.56, 7.17, 28.97], [3.88, 5.44, 29.23], [3.55, 16.05, 48.61], [1.18, 14.71, 49.41], [1.2, 19.92, 47.0], [3.56, 18.29, 46.93], [3.56, 16.51, 44.69], [1.19, 14.87, 44.69], [1.19, 19.88, 42.43], [3.56, 18.24, 42.43], [3.56, 16.51, 40.17], [1.19, 14.87, 40.17], [1.19, 19.88, 37.91], [3.56, 18.24, 37.91], [3.56, 16.51, 35.65], [1.19, 14.87, 35.65], [1.19, 19.88, 33.39], [3.56, 18.24, 33.39], [3.62, 16.27, 31.39], [1.23, 14.73, 31.14], [1.17, 19.01, 29.0], [3.52, 17.47, 28.93]], "relaxed_positions_A": [[2.09, 5.65, 6.73], [1.82, 7.7, 6.89], [1.06, 3.77, 6.59], [0.11, 7.46, 8.31], [2.24, 2.26, 7.98], [2.21, 9.01, 7.85], [0.25, 4.17, 7.91], [0.85, 5.67, 8.22], [1.59, 0.41, 7.69], [3.81, 9.07, 7.98], [3.36, 4.26, 7.85], [0.95, 3.33, 9.16], [1.42, 8.57, 9.28], [0.12, 0.09, 9.23], [2.31, 5.0, 9.51], [3.62, 6.71, 9.69], [3.43, 1.7, 9.6], [0.03, 2.77, 10.93], [2.36, 7.91, 10.92], [2.75, 0.95, 10.89], [4.37, 5.99, 10.95], [3.67, 4.49, 10.93], [3.48, 9.59, 10.91], [1.13, 0.96, 10.88], [1.24, 5.96, 10.96], [3.43, 1.65, 12.23], [3.68, 6.71, 12.23], [2.37, 5.06, 12.42], [0.0, 0.0, 12.42], [1.31, 8.46, 12.6], [1.06, 3.4, 12.6], [4.7, 7.32, 13.9], [2.41, 2.26, 13.9], [2.02, 9.16, 13.9], [0.35, 4.11, 13.9], [1.05, 5.61, 13.9], [1.32, 0.55, 13.9], [3.64, 9.19, 13.9], [3.47, 4.13, 13.9], [1.06, 3.4, 15.2], [1.31, 8.46, 15.2], [0.0, 0.0, 15.39], [2.37, 5.06, 15.39], [3.68, 6.71, 15.57], [3.43, 1.65, 15.57], [0.04, 2.8, 16.87], [2.33, 7.85, 16.87], [2.72, 0.95, 16.87], [4.39, 6.01, 16.87], [3.69, 4.51, 16.87], [3.42, 9.57, 16.87], [1.1, 0.93, 16.87], [1.27, 5.98, 16.87], [3.43, 1.65, 18.17], [3.68, 6.71, 18.17], [2.37, 5.06, 18.36], [0.0, 0.0, 18.36], [1.31, 8.46, 18.54], [1.06, 3.4, 18.54], [4.7, 7.32, 19.84], [2.41, 2.26, 19.84], [2.02, 9.16, 19.84], [0.35, 4.11, 19.84], [1.05, 5.61, 19.84], [1.32, 0.55, 19.84], [3.64, 9.19, 19.84], [3.47, 4.13, 19.84], [1.06, 3.4, 21.14], [1.31, 8.46, 21.14], [0.0, 0.0, 21.33], [2.37, 5.06, 21.33], [3.68, 6.71, 21.51], [3.43, 1.65, 21.51], [0.01, 2.79, 22.75], [2.32, 7.89, 22.86], [2.72, 0.94, 22.8], [4.37, 5.99, 22.8], [3.65, 4.5, 22.8], [3.45, 9.59, 22.85], [1.11, 0.94, 22.8], [1.25, 6.0, 22.82], [3.45, 1.68, 24.06], [3.66, 6.67, 24.12], [2.32, 5.08, 24.3], [4.73, 0.05, 24.39], [1.32, 8.48, 24.54], [0.99, 3.47, 24.38], [0.05, 7.36, 25.65], [2.24, 2.27, 25.51], [2.06, 9.1, 25.91], [0.27, 4.03, 25.75], [0.96, 5.53, 25.88], [1.44, 0.58, 25.71], [3.65, 9.01, 25.8], [3.4, 4.03, 25.76], [1.01, 3.18, 26.91], [1.42, 8.12, 27.07], [2.25, 4.62, 27.3], [2.09, 15.77, 6.73], [1.82, 17.82, 6.89], [1.06, 13.88, 6.59], [0.11, 17.57, 8.31], [2.24, 12.38, 7.98], [2.21, 19.12, 7.85], [0.25, 14.29, 7.91], [0.85, 15.78, 8.22], [1.59, 10.53, 7.69], [3.81, 19.18, 7.98], [3.36, 14.38, 7.85], [0.95, 13.45, 9.16], [1.42, 18.69, 9.28], [0.12, 10.2, 9.23], [2.31, 15.12, 9.51], [3.62, 16.82, 9.69], [3.43, 11.82, 9.6], [0.03, 12.88, 10.93], [2.36, 18.03, 10.92], [2.75, 11.06, 10.89], [4.37, 16.11, 10.95], [3.67, 14.6, 10.93], [3.48, 19.71, 10.91], [1.13, 11.08, 10.88], [1.24, 16.07, 10.96], [3.43, 11.77, 12.23], [3.68, 16.83, 12.23], [2.37, 15.17, 12.42], [0.0, 10.12, 12.42], [1.31, 18.58, 12.6], [1.06, 13.52, 12.6], [4.7, 17.44, 13.9], [2.41, 12.38, 13.9], [2.02, 19.28, 13.9], [0.35, 14.22, 13.9], [1.05, 15.72, 13.9], [1.32, 10.66, 13.9], [3.64, 19.3, 13.9], [3.47, 14.25, 13.9], [1.06, 13.52, 15.2], [1.31, 18.58, 15.2], [0.0, 10.12, 15.39], [2.37, 15.17, 15.39], [3.68, 16.83, 15.57], [3.43, 11.77, 15.57], [0.04, 12.91, 16.87], [2.33, 17.97, 16.87], [2.72, 11.07, 16.87], [4.39, 16.12, 16.87], [3.69, 14.62, 16.87], [3.42, 19.68, 16.87], [1.1, 11.04, 16.87], [1.27, 16.1, 16.87], [3.43, 11.77, 18.17], [3.68, 16.83, 18.17], [2.37, 15.17, 18.36], [0.0, 10.12, 18.36], [1.31, 18.58, 18.54], [1.06, 13.52, 18.54], [4.7, 17.44, 19.84], [2.41, 12.38, 19.84], [2.02, 19.28, 19.84], [0.35, 14.22, 19.84], [1.05, 15.72, 19.84], [1.32, 10.66, 19.84], [3.64, 19.3, 19.84], [3.47, 14.25, 19.84], [1.06, 13.52, 21.14], [1.31, 18.58, 21.14], [0.0, 10.12, 21.33], [2.37, 15.17, 21.33], [3.68, 16.83, 21.51], [3.43, 11.77, 21.51], [0.05, 12.9, 22.83], [2.33, 18.0, 22.81], [2.74, 11.07, 22.84], [4.38, 16.11, 22.81], [3.68, 14.61, 22.83], [3.43, 19.69, 22.8], [1.12, 11.07, 22.87], [1.26, 16.08, 22.83], [3.46, 11.82, 24.12], [3.67, 16.8, 24.12], [2.37, 15.21, 24.33], [0.01, 10.12, 24.49], [1.3, 18.62, 24.41], [1.04, 13.58, 24.6], [0.03, 17.6, 25.62], [2.34, 12.36, 25.7], [2.04, 19.31, 25.73], [0.36, 14.31, 25.91], [1.04, 15.81, 25.89], [1.46, 10.63, 25.89], [3.63, 19.22, 25.7], [3.49, 14.31, 25.97], [1.15, 13.66, 27.2], [1.35, 18.48, 26.94], [2.37, 15.33, 27.36], [3.56, 9.3, 48.63], [1.19, 7.96, 49.44], [1.21, 13.17, 47.02], [3.57, 11.54, 46.95], [3.57, 9.76, 44.71], [1.2, 8.12, 44.71], [1.2, 13.13, 42.45], [3.57, 11.49, 42.45], [3.57, 9.76, 40.19], [1.2, 8.12, 40.19], [1.2, 13.13, 37.93], [3.57, 11.49, 37.94], [3.57, 9.76, 35.68], [1.2, 8.12, 35.68], [1.2, 13.13, 33.42], [3.57, 11.49, 33.42], [3.51, 9.93, 31.13], [1.15, 8.42, 31.4], [1.07, 12.6, 29.21], [3.47, 11.19, 28.63], [3.56, 2.55, 48.63], [1.19, 1.21, 49.44], [1.21, 6.43, 47.02], [3.57, 4.8, 46.95], [3.57, 3.02, 44.71], [1.2, 1.38, 44.71], [1.2, 6.39, 42.45], [3.57, 4.75, 42.45], [3.57, 3.02, 40.19], [1.2, 1.38, 40.19], [1.2, 6.39, 37.93], [3.57, 4.75, 37.94], [3.57, 3.02, 35.68], [1.2, 1.38, 35.68], [1.2, 6.39, 33.42], [3.57, 4.75, 33.42], [3.59, 3.05, 31.0], [1.2, 1.23, 30.86], [1.53, 7.18, 28.97], [3.86, 5.49, 29.29], [3.56, 16.04, 48.63], [1.19, 14.7, 49.44], [1.21, 19.91, 47.02], [3.57, 18.29, 46.95], [3.57, 16.5, 44.71], [1.2, 14.86, 44.71], [1.2, 19.87, 42.45], [3.57, 18.23, 42.45], [3.57, 16.5, 40.19], [1.2, 14.86, 40.19], [1.2, 19.87, 37.93], [3.57, 18.23, 37.94], [3.57, 16.5, 35.68], [1.2, 14.86, 35.68], [1.2, 19.87, 33.42], [3.57, 18.23, 33.42], [3.61, 16.26, 31.41], [1.22, 14.72, 31.14], [1.18, 19.06, 28.99], [3.53, 17.48, 28.94]], "largest_force_eV_per_A": 0.061}, "notes_on_the_results": {"warnings": ["Mg₂SiO₄'s bare levels, and so the dipole, are those of its partly filled plane, and may be far from a real surface's. So may the line-up, where the crystals hardly bond.", "r²SCAN inverts InSb's bands, at least with spin–orbit coupling, so its shifts are those of its p and s levels at Γ, which were told apart once beforehand. Its edges are less sure for that."]}, "run_times": ["structure search with the learned potential PET-MAD and D3 (256 atoms): 993 s on 16 vCPUs (AMD EPYC).", "r²SCAN+rVV10 potentials and edges of a bulk crystal in our DFT code, 2 runs (2 to 28 atoms): 5 to 7 s each on 16 vCPUs (AMD EPYC, Intel Xeon).", "HSE06 band edges of a bulk crystal in our DFT code, 2 runs (2 to 28 atoms): 6 to 14 s each on 16 vCPUs (AMD EPYC, Intel Xeon).", "r²SCAN+rVV10 relaxation of a slab in our DFT code, 3 runs (60 to 256 atoms): 131 to 1,158 s each on 16 vCPUs (AMD EPYC, Intel Xeon).", "r²SCAN+rVV10 single point of a slab in our DFT code (256 atoms): 394 s on 60 vCPUs (Intel Xeon).", "r²SCAN+rVV10 single point of a slab in our DFT code, 2 runs (60 to 196 atoms): 161 to 269 s each on 16 vCPUs (Intel Xeon)."]}